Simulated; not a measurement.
{"series": "Ordered monolayers: R–SH → RS* + ½ H₂; bare β-Mo₂N(001), with an N-rich top layer; 5.54 molecules per nm²", "what_changes": "the tail", "about": "These values are gathered from the members' own records, and the series may have further members that aren't given here. A pair of members is compared in the methods that have both. The methods disagree on it if two put it in opposite orders, each by more than any stated margin, and it's otherwise too close to tell if one is within that margin. Signs are counted likewise. A percentage is null where the mean size is within the margin. Agreement between methods doesn't show that they're right.", "quantities": [{"quantity": "the energy of the equation, per molecule, in eV", "methods_and_checks": ["Plane-wave PAW DFT in VASP 6.6.1, at 0 K with no vibrations. rev-vdW-DF2 relaxed the structures, and r²SCAN+rVV10, optB88-vdW and BEEF-vdW are single points on those. These calculations missed our marks against measured monolayers, as their changes of work function are off by 69 to 87%, mostly too negative, and their energies are unchecked. A second, harder search of 55 random layers found a packing over 0.1 eV lower for 3 of them, by up to 0.3 eV (16%). It moved their changes of work function, which depend strongly on the packing, by about 0.14 eV (12%) on average, and by up to 1.6 eV."], "members": [{"member": "R = butyl", "rev-vdW-DF2": -1.85, "r²SCAN+rVV10": -1.94, "optB88-vdW": -1.98, "BEEF-vdW": -1.37}, {"member": "R = octyl", "rev-vdW-DF2": -2.16, "r²SCAN+rVV10": -2.27, "optB88-vdW": -2.44, "BEEF-vdW": -1.57}, {"member": "R = dodecyl", "rev-vdW-DF2": -2.48, "r²SCAN+rVV10": -2.61, "optB88-vdW": -2.91, "BEEF-vdW": -1.79}, {"member": "R = octadecyl", "rev-vdW-DF2": -2.96, "r²SCAN+rVV10": -3.1, "optB88-vdW": -3.61, "BEEF-vdW": -2.08}], "agreement": {"margin": 0.1, "all methods": {"on_each_member's_sign": {"agree": 4, "disagree": 0}, "on_each_pair's_order": {"agree": 6, "disagree": 0}}, "r²SCAN+rVV10 against rev-vdW-DF2": {"on_each_member's_sign": {"agree": 4, "disagree": 0}, "on_each_pair's_order": {"agree": 6, "disagree": 0}, "mean_difference": -0.117, "mean_absolute_difference_as_percent_of_the_mean_size": 5.0, "mean_absolute_difference_in_changes_between_members_as_percent_of_their_mean_size": 4.7}, "optB88-vdW against rev-vdW-DF2": {"on_each_member's_sign": {"agree": 4, "disagree": 0}, "on_each_pair's_order": {"agree": 6, "disagree": 0}, "mean_difference": -0.372, "mean_absolute_difference_as_percent_of_the_mean_size": 15.8, "mean_absolute_difference_in_changes_between_members_as_percent_of_their_mean_size": 46.8}, "BEEF-vdW against rev-vdW-DF2": {"on_each_member's_sign": {"agree": 4, "disagree": 0}, "on_each_pair's_order": {"agree": 6, "disagree": 0}, "mean_difference": 0.66, "mean_absolute_difference_as_percent_of_the_mean_size": 27.9, "mean_absolute_difference_in_changes_between_members_as_percent_of_their_mean_size": 35.6}}}, {"quantity": "the change of work function, in eV", "methods_and_checks": ["Plane-wave PAW DFT in VASP 6.6.1, at 0 K with no vibrations. rev-vdW-DF2 relaxed the structures, and r²SCAN+rVV10, optB88-vdW and BEEF-vdW are single points on those. These calculations missed our marks against measured monolayers, as their changes of work function are off by 69 to 87%, mostly too negative, and their energies are unchecked. A second, harder search of 55 random layers found a packing over 0.1 eV lower for 3 of them, by up to 0.3 eV (16%). It moved their changes of work function, which depend strongly on the packing, by about 0.14 eV (12%) on average, and by up to 1.6 eV."], "members": [{"member": "R = butyl", "rev-vdW-DF2": -0.04, "optB88-vdW": 0.03}, {"member": "R = octyl", "rev-vdW-DF2": -0.05, "r²SCAN+rVV10": 0.2, "optB88-vdW": 0.01}, {"member": "R = dodecyl", "rev-vdW-DF2": -0.04, "optB88-vdW": 0.03}, {"member": "R = octadecyl", "rev-vdW-DF2": -0.04, "optB88-vdW": 0.02}]}]}